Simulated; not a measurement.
{"material": "Pm-3m Ba₃SnO(110) on F-43m CdSe(110)", "family": "metals on semiconductors and insulators", "design": {"substrate": "CdSe F-43m", "film": "Ba3SnO", "fit": 1}, "method": "One abrupt interface between two stoichiometric slabs in vacuum, at 0 K, with the film strained to the substrate. Indices are on the axes of each space group's standard setting. Each crystal was relaxed beforehand in r²SCAN+rVV10 in VASP. The learned potential PET-MAD ranked its faces and endings, and with D3 chose the arrangement, and but for magnetic metals and some other magnets set the film's thinning and inner displacements and each slab's far face, which DFT holds as they are. r²SCAN+rVV10 in our DFT code (PAW, 480 eV, dipole correction) relaxed up to 6 Å on each side of the interface, and the same atoms of each slab alone, for up to three pairs of endings. The values are those of the pair with the highest work of separation less the cost of its two cuts, which is the potential's less what the bare slabs gain in DFT. Band edges are those of the unstrained bulk crystals in HSE06, plus any spin–orbit shift from r²SCAN in VASP, lined up by the atoms' potentials in each slab's middle, and followed to the interface along any field there.", "check_against_measurements": {"summary": "The barriers were compared with published measurements on 249 pairs, whatever face was measured and with a pair's two barriers related by its measured gap, and were 0.45 eV off for electrons and 0.53 for holes (root mean square), with the largest misses on wide gaps. Their differences between two substrates under one metal beat predicting none, though for electrons only narrowly without the gaps of over 5 eV, but those between two metals on one substrate didn't: they were 0.44 eV off against 0.38, though 70% of those measured at 0.2 eV or more had the right sign. The works were compared with those of 62 pairs, mostly from liquid drops on ceramics or glass and then raised by 28% (the median by which the solid metals' calculated surface energies exceed their liquids' measured surface tensions), and were 0.76 J/m² too high on average, most of all on nitrides, SiC and diamond, and their differences were worse than predicting none (1.04 against 0.54 J/m²). The dipole is unchecked. Where two metals' barriers were calculated to differ by 0.65 eV or more, the measured difference was typically a third of that, so a ranking of metals is the calculation's, and may not hold in real contacts. The 25 electron barriers that were calculated at 0.6 eV or less, with 1.5 eV or more for holes, were 0.5 eV too low on average. About a fifth of the library was added after this comparison: most of its magnets, ordered alloys and semimetals, every crystal of over 24 atoms, and those with Pr, Nd or a noble gas. Eleven electron barriers with those metals, seven of them Cr's, were then 0.77 eV off, or 0.43 without Cr on BN, which was 2.2 eV too low. Three more were stopped unfinished.", "properties": {"electron barrier": {"bar": "missed, with an error in a change of substrate of 0.63 eV, against a bar of 0.40 and 1.31 for predicting no change", "least_change_taken_as_resolved": "0.65 eV"}, "hole barrier": {"bar": "missed, with an error in a change of substrate of 0.80 eV, against a bar of 0.40 and 1.71 for predicting no change", "least_change_taken_as_resolved": "0.8 eV"}}, "failed": {"a barrier's change between two metals on one substrate": "an error of 0.44 eV, against a bar of 0.40 and 0.38 for predicting no change", "work of separation": "an error in a change of 1.04 J/m², against a bar of 0.45 and 0.54 for predicting no change"}}, "known_limit": "Against measurements of liquid metals on crystals with a gap, this method's works of separation did worse than predicting no change. They are those of ideal, clean faces, and can be many times the measured ones, above all on diamond, SiC and nitrides. Our DFT code often warns that a k-mesh, which is shifted off Γ, lacks the crystal's symmetry. For 107 bulk crystals with that warning, the HSE06 gaps were within 0.1 eV of VASP's. Its effect on the slabs is untested.", "warnings": ["Nothing tests how far the two crystals would react in time, or whether this interface could be grown. Other faces, endings or oxygen contents can give very different values."], "caution": "Some of these results are doubtful; see the notes after them.", "substrate": {"formula": "CdSe", "space_group": "F-43m", "lattice_lengths_A": [6.111, 6.111, 6.111], "face": "(110)", "cells_in_the_ending": 1, "outer_planes_before_relaxing": "CdSe, CdSe at 2.2 Å", "on_the_relaxed_bare_face": "each element's outermost atom lies at a depth of 0.0 Å for Se and 0.7 Å for Cd", "hse06_gap_eV": 1.39, "r2scan_rvv10_gap_without_spin_orbit_coupling_eV": 1.01, "spin_orbit_coupling_included": true, "bare_ionisation_energy_eV": 6.18, "bare_electron_affinity_eV": 4.79}, "film": {"formula": "Ba3SnO", "space_group": "Pm-3m", "lattice_lengths_A": [5.438, 5.438, 5.438], "face": "(110)", "cells_in_the_ending": 1, "outer_planes_before_relaxing": "Ba, BaSnO at 1.9 Å (the cut goes through a plane of Ba₂, and leaves it partly filled, with Ba)", "on_the_relaxed_bare_face": "each element's outermost atom lies at a depth of 0.0 Å for Ba, 1.5 Å for O and 1.8 Å for Sn", "note": "The lattice lengths are the unstrained crystal's, and the bare levels the strained film's.", "bare_work_function_eV": 1.91}, "fit": "2 cells of Ba₃SnO(110) on 3 of CdSe(110), with [1-10] along [1-1-2], in 79.2 Å² and 96 atoms; the film is strained by −2.7% and −2.7% in the plane and +1.9% along its normal", "values": {"electron_barrier_eV": 0.15, "hole_barrier_eV": 1.24, "work_of_separation_J_per_m2": 1.22, "shortest_distance_across_A": 2.75, "interface_dipole_eV": -3.04}, "standard_errors": {"electron_barrier_eV": 0.2, "hole_barrier_eV": 0.2, "interface_dipole_eV": 0.2}, "definitions": {"electron_barrier_eV": "The substrate's conduction edge less the Fermi level.", "hole_barrier_eV": "The Fermi level less the substrate's valence edge.", "work_of_separation_J_per_m2": "The energy to part the interface into two relaxed slabs, with the film still strained.", "shortest_distance_across_A": "The shortest distance between an atom of the substrate and one of the film.", "interface_dipole_eV": "How far joining raises the film's levels against the substrate's, from where a common vacuum level puts them.", "standard_errors": "Rough allowances for tied endings, a field in a slab, charge in r²SCAN's bands or a semimetal's gap on the k-mesh. They aren't statistical, and leave out the method's own error."}, "search": ["the learned potential PET-MAD, with D3's dispersion, relaxed 32 placings, and has a work of separation of 1.15 J/m² for this one", "CdSe ends, before relaxing and in one cell of its face, in CdSe, CdSe at 2.2 Å", "Ba₃SnO ends, before relaxing and in one cell of its face, in Ba, BaSnO at 1.9 Å (the cut goes through a plane of Ba₂, and leaves it partly filled, with Ba)"], "other_endings": [], "bonding": "shortest distance across 2.75 Å (Sn–Cd, the film's atom first); contacts within 1.17 times their covalent radii and 0.7 Å of both atoms' shortest: Sn–Cd 2.5 per nm² at 2.75–2.90 Å, Ba–Se 10.1 per nm² at 3.12–3.55 Å, Ba–Cd 3.8 per nm² at 3.52–3.64 Å", "structure": {"cell_A": [[4.321, 6.111, 0.0], [-8.642, 6.111, 0.0], [0.0, 0.0, 48.0]], "symbols": "Cd Se Cd Se Cd Se Cd Se Cd Se Cd Se Cd Se Cd Se Cd Se Cd Se Cd Se Cd Se Cd Se Cd Se Cd Se Cd Se Cd Se Cd Se Cd Se Cd Se Cd Se Cd Se Cd Se Cd Se Cd Se Cd Se Cd Se Cd Se Cd Se Cd Se Cd Se Cd Se Cd Se Ba Ba Sn O Ba Ba Ba Sn O Ba Ba Ba Sn O Ba Ba Ba Sn O Ba Ba Ba Sn O Ba Ba Ba Sn O Ba", "substrate_atoms": 66, "positions_from_the_learned_potential_A": [[-4.32, 6.59, 7.58], [-2.15, 7.8, 6.85], [-2.16, 9.18, 9.07], [-4.32, 10.71, 9.24], [-4.32, 6.15, 11.4], [-2.16, 7.68, 11.31], [-2.16, 9.17, 13.5], [-4.32, 10.69, 13.5], [-4.32, 6.11, 15.66], [-2.16, 7.64, 15.66], [-2.16, 9.17, 17.82], [-4.32, 10.69, 17.82], [-4.32, 6.11, 19.98], [-2.16, 7.64, 19.98], [-2.16, 9.17, 22.14], [-4.32, 10.69, 22.14], [-4.28, 6.15, 24.27], [-2.1, 7.66, 24.33], [-2.04, 9.32, 26.39], [-4.49, 10.47, 26.18], [-4.61, 9.43, 29.56], [-2.14, 8.51, 28.88], [0.0, 0.48, 7.58], [-6.48, 7.8, 6.85], [2.17, 3.07, 9.07], [0.0, 4.6, 9.24], [0.01, 0.04, 11.4], [-6.48, 7.68, 11.31], [2.16, 3.06, 13.5], [-0.0, 4.58, 13.5], [0.0, 0.0, 15.66], [-6.48, 7.64, 15.66], [2.16, 3.06, 17.82], [-0.0, 4.58, 17.82], [-0.0, 0.0, 19.98], [-6.48, 7.64, 19.98], [2.16, 3.06, 22.14], [-0.0, 4.58, 22.14], [4.25, 6.13, 24.23], [-6.54, 7.57, 24.24], [1.94, 2.89, 26.41], [-0.01, 4.7, 26.8], [3.79, 5.89, 28.26], [-6.66, 7.14, 28.39], [0.0, 6.59, 7.58], [-2.15, 1.69, 6.85], [-2.16, 3.07, 9.07], [-4.32, 4.6, 9.24], [0.01, 6.15, 11.4], [-2.16, 1.57, 11.31], [-2.16, 3.06, 13.5], [-4.32, 4.58, 13.5], [0.0, 6.11, 15.66], [2.16, 7.64, 15.66], [-2.16, 3.06, 17.82], [-4.32, 4.58, 17.82], [0.0, 6.11, 19.98], [-2.16, 1.53, 19.98], [-2.16, 3.06, 22.14], [-4.32, 4.58, 22.14], [-0.01, 6.03, 24.4], [2.12, 7.65, 24.31], [-2.2, 3.22, 26.32], [-4.26, 4.8, 26.5], [-0.3, 6.52, 29.23], [-2.31, 1.72, 28.54], [-3.65, 6.47, 41.15], [-3.01, 2.79, 39.97], [-0.76, 5.96, 39.42], [-4.85, 4.77, 39.72], [-1.83, 9.04, 37.79], [-4.06, 5.89, 37.51], [-0.72, 6.03, 35.7], [-2.88, 2.97, 35.7], [-2.88, 7.55, 35.7], [-3.97, 5.92, 33.69], [-1.85, 9.08, 33.59], [-3.12, 2.64, 31.52], [-0.86, 5.81, 31.94], [-4.96, 4.58, 31.82], [-3.95, 5.79, 29.59], [0.67, 3.41, 41.15], [-7.33, 5.85, 39.97], [-5.08, 9.02, 39.42], [-0.53, 1.71, 39.72], [2.49, 5.98, 37.79], [0.26, 2.83, 37.51], [-5.04, 9.08, 35.7], [-7.2, 6.03, 35.7], [1.44, 4.5, 35.7], [0.25, 2.84, 33.83], [2.51, 5.97, 33.61], [-7.31, 5.85, 31.41], [-5.21, 8.9, 32.19], [-0.63, 1.52, 31.91], [0.34, 3.14, 30.01]], "relaxed_positions_A": [[-4.32, 6.59, 7.58], [-2.15, 7.8, 6.85], [-2.16, 9.18, 9.07], [-4.32, 10.71, 9.24], [-4.32, 6.15, 11.4], [-2.16, 7.68, 11.31], [-2.16, 9.17, 13.5], [-4.32, 10.69, 13.5], [-4.32, 6.11, 15.66], [-2.16, 7.64, 15.66], [-2.16, 9.17, 17.82], [-4.32, 10.69, 17.82], [-4.32, 6.11, 19.98], [-2.16, 7.64, 19.98], [-2.16, 9.17, 22.14], [-4.32, 10.69, 22.14], [-4.29, 6.16, 24.28], [-2.1, 7.65, 24.32], [-2.07, 9.3, 26.39], [-4.48, 10.49, 26.14], [-4.6, 9.39, 29.59], [-2.14, 8.49, 28.88], [0.0, 0.48, 7.58], [-6.48, 7.8, 6.85], [2.17, 3.07, 9.07], [0.0, 4.6, 9.24], [0.01, 0.04, 11.4], [-6.48, 7.68, 11.31], [2.16, 3.06, 13.5], [0.0, 4.58, 13.5], [0.0, 0.0, 15.66], [-6.48, 7.64, 15.66], [2.16, 3.06, 17.82], [0.0, 4.58, 17.82], [0.0, 0.0, 19.98], [-6.48, 7.64, 19.98], [2.16, 3.06, 22.14], [0.0, 4.58, 22.14], [4.24, 6.16, 24.23], [-6.54, 7.59, 24.24], [1.96, 2.9, 26.43], [-0.01, 4.71, 26.82], [3.82, 5.82, 28.31], [-6.65, 7.14, 28.38], [0.0, 6.59, 7.58], [-2.15, 1.69, 6.85], [-2.16, 3.07, 9.07], [-4.32, 4.6, 9.24], [0.01, 6.15, 11.4], [-2.16, 1.57, 11.31], [-2.16, 3.06, 13.5], [-4.32, 4.58, 13.5], [0.0, 6.11, 15.66], [2.16, 7.64, 15.66], [-2.16, 3.06, 17.82], [-4.32, 4.58, 17.82], [0.0, 6.11, 19.98], [-2.16, 1.53, 19.98], [-2.16, 3.06, 22.14], [-4.32, 4.58, 22.14], [-0.0, 6.02, 24.42], [2.1, 7.66, 24.31], [-2.2, 3.21, 26.35], [-4.27, 4.77, 26.49], [-0.3, 6.52, 29.19], [-2.28, 1.7, 28.57], [-3.65, 6.5, 41.15], [-3.01, 2.83, 39.96], [-0.76, 6.0, 39.41], [-4.85, 4.8, 39.72], [-1.83, 9.07, 37.79], [-4.06, 5.92, 37.51], [-0.72, 6.06, 35.7], [-2.88, 3.0, 35.7], [-2.88, 7.59, 35.7], [-4.0, 5.92, 33.7], [-1.88, 9.05, 33.53], [-3.09, 2.65, 31.55], [-0.86, 5.8, 31.94], [-4.97, 4.58, 31.84], [-3.95, 5.77, 29.56], [0.67, 3.45, 41.15], [-7.33, 5.88, 39.96], [-5.08, 9.05, 39.41], [-0.53, 1.75, 39.72], [2.49, 6.02, 37.79], [0.27, 2.87, 37.51], [-5.04, 9.12, 35.7], [-7.2, 6.06, 35.7], [1.44, 4.53, 35.7], [0.23, 2.85, 33.84], [2.49, 5.94, 33.59], [-7.31, 5.88, 31.45], [-5.26, 8.89, 32.22], [-0.65, 1.52, 31.94], [0.35, 3.15, 29.98]], "largest_force_eV_per_A": 0.047}, "notes_on_the_results": {"warnings": ["The Fermi level has reached r²SCAN's own conduction band, whose carriers hold it back, so the barriers are less sure. The edges are read just behind the relaxed atoms.", "Ba₃SnO has few states at its Fermi level, which its faces, strain or doping can therefore move, and it's calculated without spin–orbit coupling.", "The joined cell has rearranged, moving an atom of Cd in CdSe by 3.4 Å, and another search could end elsewhere."]}, "run_times": ["structure search with the learned potential PET-MAD and D3 (96 atoms): 249 s on 16 vCPUs (AMD EPYC).", "r²SCAN+rVV10 potentials and edges of a bulk crystal in our DFT code (2 atoms): 6 s on 16 vCPUs (Intel Xeon).", "HSE06 band edges of a bulk crystal in our DFT code (2 atoms): 11 s on 16 vCPUs (Intel Xeon).", "r²SCAN+rVV10 relaxation of a slab in our DFT code, 2 runs (66 to 96 atoms): 52 to 225 s each on 16 vCPUs (AMD EPYC).", "r²SCAN+rVV10 single point of a slab in our DFT code (96 atoms): 1,333 s on 60 vCPUs (AMD EPYC).", "r²SCAN+rVV10 single point of a slab in our DFT code (66 atoms): 394 s on 16 vCPUs (Intel Xeon).", "r²SCAN+rVV10 relaxation of a slab in our DFT code (30 atoms): 65 s on 16 vCPUs (AMD EPYC).", "r²SCAN+rVV10 single point of a slab in our DFT code (30 atoms): 311 s on 16 vCPUs (Intel Xeon)."]}